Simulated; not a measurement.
{"property": "nucleation of a metal on a surface: a small cluster, flat against heaped", "metal": "Rh", "atoms": 3, "substrate": "bare IrO₂(110)", "series": ["Rh clusters on bare IrO₂(110), by the number of atoms", "Clusters of 3 atoms on bare IrO₂(110), by the metal", "Clusters of 3 Rh atoms, by the substrate"], "slab": "The slab was cut from the bulk crystal, with 3 trilayers. The lowest is held at the bulk's places. Its cell has 108 atoms. This thin slab shears by about 0.2 Å across its rows, which a thick one may not.", "method": "Plane-wave PAW DFT, with a dipole correction, a 3×3 k-mesh and 0.15 eV of Gaussian smearing, from which the energies are extrapolated to none. r²SCAN+rVV10 (cutoff 570 eV) chose the structures. RPBE (510 eV) and PBEsol (510 eV) relaxed those again wherever they give a value, with no wider search. All are on r²SCAN+rVV10's lattice. In the DFT code each final energy had a search for lower electronic states with collinear spins, which doesn't try every magnetic order. There is no spin–orbit, zero-point or thermal term, and no vibrations were calculated. The free atom is in each method's lowest state, which needn't be the real atom's.", "search": "The learned potentials PET-MAD-S v1.6.0 and PET-OMat-S v1.0.0 (with D3) and a third one relaxed 370 random, grown and altered starts, and any that split or came within 4.3 Å of its periodic image was dropped. r²SCAN+rVV10 at 450 eV on a 2×2 k-mesh shifted off Γ began to relax 16 of their low structures, and went on with 11, of which 4 had the full settings. A potential also chose some of the relaxations' steps, but every structure here ends on DFT's own forces (at most 0.06 eV/Å, or 0.08 in the other relaxed methods).", "definitions": "A cluster is heaped if an atom sits on top of others, or stands over 1.2 Å above one and clearly further from the slab, so an upright one counts. Any other is called flat, and can be tilted, puckered or even three-dimensional. Either may be a saddle. One under which a bond of the slab has parted counts apart, as reacted. Reactions, alloying and defects weren't searched for. But for their difference, the energies are of the lower of flat and heaped, and a positive binding is a gain.", "known_errors": "This method missed our own marks against measurements. In r²SCAN+rVV10, dimers' binding on metals had a median error of 47% (0.09 eV; always guessing the measured median gives 34%), too strong in 6 of 14, with the right sign in 10 of 11 changes over 0.1 eV. Lone atoms' binding, nearly all on metals, had a median error of 26% (0.53 eV; always guessing the measured median gives 15%), too strong in 21 of 26, with the right sign in 48 of 62 changes over 0.1 eV. Whether the flat cluster of six is the lower gave the observed wetting in 50 of 59 pairs, and wrongly said 'wets' in 9 and 'does not wet' in 0, while guessing that metals alone are wetted gets 50. No nitride, silica or passivated face was among these. A search of twice the effort from another seed, on 25 random pairs of this sort, ended over 0.1 eV lower for 8 of 129 structures and as much higher for 1 (by at most 1.2 eV, or 11% of that one's binding against free atoms). It found 6 forms that the first hadn't, and missed 3. With a denser mesh (and a metal one layer thicker) or a wider sheet, the binding per atom of 12 clusters of four against free atoms moved by at most 0.09 eV (2%). Heaped less flat moved by at most 0.11 eV (10% of its mean size), but for one case whose new search missed the lowest heap, by 2.0 eV.", "doubts": ["Some of these results are doubtful; see the notes after them."], "energies_eV": {"binding per atom, against lone adatoms": {"r²SCAN+rVV10": 0.52, "RPBE": 0.46, "PBEsol": 0.75}, "binding of the last atom, against a lone adatom": {"r²SCAN+rVV10": 0.56, "RPBE": 0.27, "PBEsol": 0.78}, "energy per atom over the bulk metal": {"r²SCAN+rVV10": 1.31, "RPBE": 1.37, "PBEsol": 1.65}, "binding per atom, against free atoms": {"r²SCAN+rVV10": 4.48, "RPBE": 3.62, "PBEsol": 5.03}}, "agreement_on_the_sign": {"binding per atom, against lone adatoms": "all 3 methods agree"}, "changes_of_form": ["Of the heaped structures that r²SCAN+rVV10 followed, 7 became flat. So the one that is given may be barely stable, or a saddle."], "structures_in_r²SCAN+rVV10": {"surface_cell_ang": [[11.4, 0.0], [-4.37, 10.52]], "flat": {"shape": "planar", "raised_atoms": 0, "distances_between_neighbours_ang": [2.48, 2.55, 2.55], "each_atom's_nearest_in_the_slab_ang": ["O 2.13", "O 2.00", "O 2.00"], "heights_over_the_clean_slab's_highest_atom_but_H_ang": [0.8, 1.04, 1.04], "largest_move_of_a_slab_atom_but_H_ang": 0.57, "bader_charge_e": 1.2, "atoms'_Hirshfeld_moments_muB": [1.7, 0.9, 0.9], "moment_of_the_cell_muB": 3.2, "work_function_eV": 5.11, "binding_within_the_cluster_lifted_off_and_frozen_eV": 5.44, "binding_of_that_frozen_cluster_to_the_slab_eV": 7.99, "distance_to_its_periodic_image_ang": 9.2, "atoms_from_its_middle_ang": ["Rh -0.82 -1.23 -0.16", "Rh -0.62 1.30 0.08", "Rh 1.44 -0.07 0.08"], "nearest_slab_atoms_ang": ["O 0.07 2.91 -0.89", "O 2.66 1.18 -0.89", "O -0.97 -1.47 -2.27", "Ir 1.03 -1.29 -2.16", "Ir -1.58 0.46 -2.16", "O -3.29 -2.16 -0.93", "O -0.73 -3.88 -0.93", "O 0.39 0.58 -2.50", "O -2.26 2.33 -2.15", "O 3.02 -1.20 -2.15", "Ir -2.08 -3.12 -2.16", "Ir 1.46 2.19 -2.17"]}, "heaped": {"shape": "planar", "raised_atoms": 1, "distances_between_neighbours_ang": [2.36, 2.37, 2.69], "each_atom's_nearest_in_the_slab_ang": ["O 2.17, O 2.40, O 2.41", "Ir 4.12", "O 2.15, O 2.41, O 2.42"], "heights_over_the_clean_slab's_highest_atom_but_H_ang": [0.64, 2.61, 0.69], "largest_move_of_a_slab_atom_but_H_ang": 0.56, "bader_charge_e": 1.11, "atoms'_Hirshfeld_moments_muB": [1.3, 1.7, 1.4], "moment_of_the_cell_muB": 5.0, "work_function_eV": 5.01, "binding_within_the_cluster_lifted_off_and_frozen_eV": 5.58, "binding_of_that_frozen_cluster_to_the_slab_eV": 5.92, "distance_to_its_periodic_image_ang": 10.0, "atoms_from_its_middle_ang": ["Rh 0.74 1.11 -0.67", "Rh 0.02 0.02 1.30", "Rh -0.75 -1.13 -0.63"], "nearest_slab_atoms_ang": ["O -0.69 -1.03 -2.78", "O 0.68 1.04 -2.84", "O 2.98 1.73 -1.28", "O -0.46 -3.43 -1.27", "O 0.44 3.42 -1.28", "O -3.00 -1.74 -1.27", "Ir 1.79 2.70 -2.54", "Ir -1.80 -2.68 -2.53", "Ir 1.29 -0.86 -2.52", "Ir -1.30 0.87 -2.52"]}}, "lone_adatom": {"binding_against_the_free_atom_eV": {"r²SCAN+rVV10": 3.96, "RPBE": 3.16, "PBEsol": 4.28}, "in_r²SCAN+rVV10": {"each_atom's_nearest_in_the_slab_ang": ["O 1.96"], "heights_over_the_clean_slab's_highest_atom_but_H_ang": [0.98], "largest_move_of_a_slab_atom_but_H_ang": 0.18, "bader_charge_e": 0.58, "atoms'_Hirshfeld_moments_muB": [1.3], "moment_of_the_cell_muB": 0.9, "work_function_eV": 5.31}}, "free_atom's_unpaired_electrons": {"r²SCAN+rVV10": 3.0, "RPBE": 3.0, "PBEsol": 3.0}, "bulk_metal_cohesive_energy_eV": {"r²SCAN+rVV10": 5.79, "RPBE": 4.99, "PBEsol": 6.67}, "clean_slab_in_r²SCAN+rVV10": {"work_function_eV": 6.09}, "other_runs": "Those of the lone adatom, the clean slab and the other references are in this pair's record of two atoms, and each smaller cluster's in its own.", "notes_on_the_results": {"doubts": ["Under the flat cluster of 2, a slab atom over 4.5 Å away moved by 0.5 Å, so its energy may include a change of the surface itself.", "Under the flat cluster, a slab atom over 4.5 Å away moved by 0.5 Å, so its energy may include a change of the surface itself.", "Under the heaped cluster, a slab atom over 4.5 Å away moved by 0.5 Å, so its energy may include a change of the surface itself.", "With 3 Rh, a heaped structure that was about 0.6 eV lower on the rough settings didn't keep that form as it was relaxed further. So the heaped one that is left lies high, and the energies that would rest on it are left out."]}, "run_times": ["relaxations with a learned potential, and not DFT, 4 runs (111 atoms): 1 to 20 s each on one shared H100.", "search for a cluster's structures on the learned potential PET-MAD-S v1.6.0 (111 atoms): 614 s on 8 vCPUs (AMD EPYC).", "search for a cluster's structures on the learned potential PET-OMat-S v1.0.0 (111 atoms): 576 s on 8 vCPUs (AMD EPYC).", "r²SCAN+rVV10 points of a first look at a cluster, in the DFT code, 5 runs (111 atoms): 214 to 563 s each on 16 vCPUs (AMD EPYC 9755, Intel Xeon).", "r²SCAN+rVV10 points of a first look at a cluster (first steps chosen on PET-MAD-S v1.6.0, corrected to them), in the DFT code, 3 runs (111 atoms): 128 to 341 s each on 16 vCPUs (AMD EPYC, AMD EPYC 9755, Intel Xeon).", "r²SCAN+rVV10 points of a first look at a cluster (first steps chosen on PET-OMat-S v1.0.0, corrected to them), in the DFT code, 8 runs (111 atoms): 165 to 333 s each on 16 vCPUs (AMD EPYC, Intel Xeon, Intel Xeon 6975P-C).", "r²SCAN+rVV10 points that relax a cluster (first steps chosen on PET-OMat-S v1.0.0, corrected to them), in the DFT code, 8 runs (111 atoms): 512 to 2,112 s each on 16 vCPUs (AMD EPYC, Intel Xeon, Intel Xeon 6975P-C).", "r²SCAN+rVV10 points that relax a cluster, in the DFT code, 3 runs (111 atoms): 1,085 to 3,486 s each on 16 vCPUs (AMD EPYC 9755, Intel Xeon).", "r²SCAN+rVV10 points that relax a cluster, with the search for lower states (first steps chosen on PET-OMat-S v1.0.0, corrected to them), in the DFT code, 2 runs (111 atoms): 2,235 to 3,661 s each on 32 vCPUs (AMD EPYC, Intel Xeon).", "r²SCAN+rVV10 points that relax a cluster, with the search for lower states, in the DFT code, 3 runs (111 atoms): 2,799 to 7,443 s each on 32 vCPUs (AMD EPYC, Intel Xeon).", "RPBE points that relax a cluster, with the search for lower states (first steps chosen on PET-OMat-S v1.0.0, corrected to them), in the DFT code (111 atoms): 706 s on 32 vCPUs (AMD EPYC).", "PBEsol points that relax a cluster, with the search for lower states (first steps chosen on PET-OMat-S v1.0.0, corrected to them), in the DFT code (111 atoms): 1,216 s on 32 vCPUs (Intel Xeon).", "r²SCAN+rVV10 single points of a cluster lifted off its slab, with the search for lower states, in the DFT code, 2 runs (3 atoms): 334 to 401 s each on 8 vCPUs (AMD EPYC).", "RPBE points that relax a cluster, with the search for lower states, in the DFT code (111 atoms): 717 s on 32 vCPUs (AMD EPYC).", "PBEsol points that relax a cluster, with the search for lower states, in the DFT code (111 atoms): 743 s on 32 vCPUs (AMD EPYC)."]}